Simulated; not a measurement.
{"formula": "Sr3In2As4", "space_group": "C2/c", "property": "lattice thermal conductivity", "of": {"temperature_K": 300}, "method": {"name": "the phonons' Boltzmann equation with three-phonon, four-phonon and isotope scattering, and wave-like tunnelling between branches, on forces from r²SCAN+rVV10", "program": "The DFT code, phono3py 4.13 and FourPhonon 1.3, with our own scripts for the force constants", "known_error": "In our test of r²SCAN near 300 K on 44 crystals that are bonded in three dimensions, it lay typically 13% above single crystals' measured values and 50% above polycrystals', and one in ten was off by a factor of 2."}, "notes": ["The crystal is taken as perfectly ordered, and any mixing of its elements on one kind of site, as in a solid solution, would usually lower the conductivity, and greatly if their masses differ widely.", "The conductivity is a mean over directions, for the perfect lattice as it is at 0 K, whether or not that survives to this temperature.", "The force constants were fitted to the forces in 78 randomly displaced supercells, with Born charges found by perturbation theory with r²SCAN.", "The strongest bonds set the cubic forces' share, which says little of a loosely held atom.", "The carriers' medians are weighted by the heat that each mode carries, and that of the free path needn't be the product of the other two. These medians follow whichever modes still carry the heat, so more scattering can raise them.", "Branches are counted from the lowest at each wavevector.", "The phonons' mesh has 350 wavevectors, and a listed mode's share of the heat is that of all its equivalent wavevectors together. The modes nearest Γ also stand for the longer waves that the mesh misses, so their shares, and those of the lowest frequencies, depend on the mesh. The four-phonon rates are sampled at random, so the lifetime and share of a mode that is scattered mostly that way can be far off.", "Tunnelling between branches is in the conductivity, and is left out of the shares of the heat and of the medians.", "An element's sites are numbered in the order in which the structure lists them.", "Wavevectors q are in the reciprocal axes of the conventional cell."], "caution": "The crystal's structure or ground state is in some doubt; see the notes after the results.", "values": {"conductivity_W_per_m_K": 1.1, "conductivity_by_axis_W_per_m_K": {"a": 1.2, "b": 1.2, "c": 0.9}, "principal_conductivities_W_per_m_K": [0.85, 1.2, 1.2], "isotopically_pure_conductivity_W_per_m_K": 1.1, "conductivity_in_100_nm_grains_W_per_m_K": 0.85, "conductivity_by_axis_within_one_100_nm_grain_W_per_m_K": {"a": 0.87, "b": 0.94, "c": 0.74}, "frequency_below_which_heat_is_carried_in_100_nm_grains_cm-1": {"50%": 42, "90%": 129}, "percent_of_heat_by_the_lowest_three_branches_in_100_nm_grains": 56, "lattice_thermal_diffusivity_mm2_per_s": 0.78, "isochoric_heat_capacity_MJ_per_m3_K": 1.38, "heat_carriers": {"median_free_path_nm": 20, "median_speed_km_per_s": 2.1, "median_lifetime_ps": 8.0, "percent_of_heat_capacity_that_carries_half_the_heat": 0.57}, "frequency_below_which_heat_is_carried_cm-1": {"50%": 33, "90%": 117}, "percent_of_heat_by_frequency_cm-1": {"0 to 20": 22, "20 to 40": 38, "40 to 60": 12, "60 to 80": 9, "80 to 100": 5, "100 to 120": 5, "120 to 140": 4, "140 to 160": 2, "over 160": 4}, "percent_of_heat_by_branch": {"1": 14, "2": 35, "3": 18, "4": 1, "5": 2, "6": 1, "7 to 54": 29}, "modes_that_carry_the_most_heat": [{"branch": 2, "at": "q = (1/5, 0, 0)", "equivalent_wavevectors": 2, "frequency_cm-1": 11, "speed_km_per_s": 2.3, "lifetime_ps": 150, "percent_of_heat": 5.5}, {"branch": 2, "at": "q = (0, 1/5, 0)", "equivalent_wavevectors": 2, "frequency_cm-1": 15, "speed_km_per_s": 2.4, "lifetime_ps": 72, "percent_of_heat": 4.2}, {"branch": 2, "at": "q = (0, 0, 1/7)", "equivalent_wavevectors": 2, "frequency_cm-1": 15, "speed_km_per_s": 2.4, "lifetime_ps": 62, "percent_of_heat": 3.9}, {"branch": 3, "at": "q = (0, 1/5, 0)", "equivalent_wavevectors": 2, "frequency_cm-1": 28, "speed_km_per_s": 4.4, "lifetime_ps": 14, "percent_of_heat": 2.9}, {"branch": 3, "at": "q = (1/5, 0, 0)", "equivalent_wavevectors": 2, "frequency_cm-1": 20, "speed_km_per_s": 4.1, "lifetime_ps": 24, "percent_of_heat": 2.9}, {"branch": 3, "at": "q = (1/5, 1/5, 0)", "equivalent_wavevectors": 4, "frequency_cm-1": 33, "speed_km_per_s": 4.1, "lifetime_ps": 9.8, "percent_of_heat": 2.6}, {"branch": 1, "at": "q = (1/5, 0, 0)", "equivalent_wavevectors": 2, "frequency_cm-1": 11, "speed_km_per_s": 2.3, "lifetime_ps": 68, "percent_of_heat": 2.5}, {"branch": 2, "at": "q = (1/5, 1/5, 0)", "equivalent_wavevectors": 4, "frequency_cm-1": 21, "speed_km_per_s": 2.6, "lifetime_ps": 18, "percent_of_heat": 1.9}], "heat_capacity_weighted_anharmonic_linewidth_percent_of_frequency": 2.7, "cubic_forces_at_classical_thermal_displacements_percent_of_harmonic": 19, "four_phonon_percent_of_heat_carrying_phonons_scattering": 17, "tunnelling_percent_of_conductivity": 19}, "structure": {"cell": {"a": 13.756, "b": 10.799, "c": 7.013, "beta": 91.74}, "sites": [["Sr", "4e", 0, 0.0987, 0.25], ["Sr", "8f", 0.1221, 0.3731, 0.968], ["In", "8f", 0.2028, 0.1239, 0.592], ["As", "8f", 0.1085, 0.3317, 0.4732], ["As", "8f", 0.1524, 0.0926, 0.9464]], "relaxed_in": "r²SCAN+rVV10", "starting_structure": "a guess, made by putting other elements into another crystal's structure, and relaxing or resizing it with learned potentials"}, "ground_state": {"method": "r²SCAN+rVV10", "program": "dft", "energy_above_hull_meV_per_atom": 22, "magnetic_order": "none"}, "notes_on_the_results": {"notes": ["The direction of the lowest principal value lies 19° from the normal to a and b.", "The conductivity would be 21% higher without four-phonon scattering, and unchanged in the relaxation-time approximation.", "Our own correction for the longest sound waves, which phono3py's mesh samples poorly, gives 12% of the conductivity.", "The grains' walls are taken to scatter every phonon. The conductivity in grains includes 0.20 W/(m K) of tunnelling, which was calculated again with the walls' scattering added to the modes' widths. The values by axis within one grain include tunnelling.", "Tunnelling isn't calculated again for the mean values without four-phonon scattering and with one isotope of each element, but is held at 0.20 W/(m K).", "By the fitted force constants, the lowest optical mode at Γ is 49 cm⁻¹, moving the atoms mostly along c, with 95% of its kinetic energy on Sr (92% on Sr2); and the lowest mode of the waves that double the cell, at q = (1/2, 1/2, 0), is 34 cm⁻¹, moving the atoms mostly along c, with 40% of its kinetic energy on As (24% on As2 and 16% on As1), 36% on In and 25% on Sr (14% on Sr1 and 11% on Sr2). Under 40 cm⁻¹ the fit can be off by tens of cm⁻¹, and can hide a weak instability. A mode can be low because its atoms are heavy, so these shares needn't show which atom is held most loosely.", "A separate calculation of its harmonic spectrum, by frozen waves, found no imaginary mode at its own wavevectors.", "The remaining notes are on the crystal's structure and ground state.", "The crystal lies 22 meV per atom above another structure of this formula, one built by analogy with a form of Sr₃In₂P₄, in space group Pnnm.", "At its size, the gap in r²SCAN+rVV10 is typically 20 to 40% too narrow, by our tests, and can be under half the real one."]}, "run_times": {"this_property": ["Drawing of randomly displaced supercells: 1 s on 4 vCPUs (AMD EPYC).", "r²SCAN+rVV10 single point, 82 runs: from 8 s (54 atoms, 4 k-points) to 75 s (90 atoms, 4 k-points) on 16 vCPUs, summing to 34 min.", "r²SCAN DFPT permittivity and Born charges with their ground state (18 atoms, 48 k-points, further k-points of its own for the field's response): 98 s on 16 vCPUs (AMD EPYC).", "phono3py and FourPhonon, phonon Boltzmann transport with three-phonon scattering and randomly sampled four-phonon processes, after a fit of force constants to given forces (18 atoms, 350 three-phonon q-points): 3.9 min on 16 vCPUs (AMD EPYC).", "Together these used 11 vCPU-hours."]}}